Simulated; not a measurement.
{"formula": "Ba2Sr3Sb4", "space_group": "P2_1/c", "property": "Bader charges", "method": {"name": "r²SCAN+rVV10, with Bader's analysis of the density", "program": "our DFT code", "known_error": "In our tests on over 100 crystals, our DFT code's and VASP's mean charges of an element differed by 0.01 e in the median, and by about 0.3 e at most, in perchlorates, where our DFT code's match a calculation with all the electrons."}, "notes": ["Sites are numbered by element in the order of the structure's list, and are given only where an element's atoms differ by 0.05 e or more.", "A Bader charge is not an oxidation state: in a salt it's usually smaller, and in an alloy it also counts how the atoms share the space.", "Our own script averages the atoms' charges, and gives any maximum of the density on a bond between two like atoms of a non-metal or metalloid to those atoms.", "The values leave out spin–orbit coupling.", "The remaining notes are on the crystal's structure and ground state.", "Without spin–orbit coupling, a narrow gap in r²SCAN+rVV10 of a compound of Sb, Te, Hg or Tl can be too wide as well as too narrow."], "structure": {"cell": {"a": 9.361, "b": 8.828, "c": 8.778, "beta": 113.43}, "sites": [["Ba", "4e", 0.311, 0.182, 0.4521], ["Sr", "2a", 0, 0, 0], ["Sr", "4e", 0.2797, 0.6534, 0.2858], ["Sb", "4e", 0.0021, 0.1171, 0.6171], ["Sb", "4e", 0.3999, 0.5369, 0.6772]], "relaxed_in": "r²SCAN+rVV10", "starting_structure": "a guess, made by putting other elements into another crystal's structure, and relaxing or resizing it with learned potentials"}, "values": {"mean_charges_e": {"Ba": 1.27, "Sr": 1.37, "Sb": -1.66}, "charges_of_unlike_sites_e": {"Sb1": -1.4, "Sb2": -1.93}, "mean_basin_volumes_Å3": {"Ba": 30.5, "Sr": 21.7, "Sb": 51.7}}, "ground_state": {"method": "r²SCAN+rVV10", "program": "our DFT code", "energy_above_hull_meV_per_atom": 0, "magnetic_order": "none"}, "run_times": {"this_property": ["Our DFT code, r²SCAN+rVV10 single point with Bader charges (18 atoms, 72 k-points): 21 s on 16 vCPUs (AMD EPYC)."]}}